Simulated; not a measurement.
{"material": "Fm-3m CeO₂(110) on Amm2 BaTiO₃(010)", "family": "junctions of semiconductors and insulators", "design": {"substrate": "BaTiO3 Amm2", "film": "CeO2", "fit": 1}, "method": "One abrupt interface between two stoichiometric slabs in vacuum, at 0 K, with the film strained to the substrate. Indices are on the axes of each space group's standard setting. Each crystal was relaxed beforehand in r²SCAN+rVV10 in VASP. The learned potential PET-MAD ranked its faces and endings, and with D3 chose the arrangement, and but for magnetic metals and some other magnets set the film's thinning and inner displacements and each slab's far face, which DFT holds as they are. r²SCAN+rVV10 in our DFT code (PAW, 480 eV, dipole correction) relaxed up to 6 Å on each side of the interface, and the same atoms of each slab alone, for up to three pairs of endings. The values are those of the pair with the highest work of separation less the cost of its two cuts, which is the potential's less what the bare slabs gain in DFT. Band edges are those of the unstrained bulk crystals in HSE06, plus any spin–orbit shift from r²SCAN in VASP, lined up by the atoms' potentials in each slab's middle, and followed to the interface along any field there.", "check_against_measurements": {"summary": "The valence offsets were compared with published measurements on 103 pairs, whatever face was measured, and the conduction offsets on 40, many of them derived from measured gaps. They were 0.91 and 0.93 eV off (root mean square). Half of the valence offsets were within 0.38 eV, but 19 missed by over 1 eV, and the worst by 3.9 eV. Sorted afterwards, those with a face that is said to be made neutral by a partly filled plane, or with a warning of a field, did no better than predicting no change, and those with a gap of over 6 eV were about 1.2 eV off. The work and the dipole are unchecked. About a fifth of the library was added after this comparison: most of its magnets, ordered alloys and semimetals, every crystal of over 24 atoms, and those with Pr, Nd or a noble gas.", "properties": {"valence offset": {"bar": "missed, with a mean error in a change of 0.92 eV, against a bar of 0.35 and 1.76 for predicting no change", "least_change_taken_as_resolved": "0.95 eV"}, "conduction offset": {"bar": "missed, with a mean error in a change of 0.70 eV, against a bar of 0.35 and 1.42 for predicting no change", "least_change_taken_as_resolved": "0.95 eV"}}}, "warnings": ["Nothing tests how far the two crystals would react in time, or whether this interface could be grown. Other faces, endings or oxygen contents can give very different values."], "caution": "Some of these results are doubtful; see the notes after them.", "substrate": {"formula": "BaTiO3", "space_group": "Amm2", "lattice_lengths_A": [3.972, 5.668, 5.683], "face": "(010)", "cells_in_the_ending": 1, "outer_planes_before_relaxing": "O, BaTiO at 1.4 Å, O₂ at 2.8 Å (the cut goes through a plane of O₂, and leaves it partly filled, with O)", "on_the_relaxed_bare_face": "each element's outermost atom lies at a depth of 0.0 Å for O, 1.1 Å for Ba and 1.2 Å for Ti", "hse06_gap_eV": 3.52, "r2scan_rvv10_gap_without_spin_orbit_coupling_eV": 2.44, "spin_orbit_coupling_included": true, "bare_ionisation_energy_eV": 6.99, "bare_electron_affinity_eV": 3.47}, "film": {"formula": "CeO2", "space_group": "Fm-3m", "lattice_lengths_A": [5.422, 5.422, 5.422], "face": "(110)", "cells_in_the_ending": 1, "outer_planes_before_relaxing": "CeO₂, CeO₂ at 1.9 Å", "on_the_relaxed_bare_face": "each element's outermost atom lies at a depth of 0.0 Å for O and 0.1 Å for Ce", "note": "The lattice lengths are the unstrained crystal's, and the bare levels the strained film's.", "hse06_gap_eV": 3.48, "r2scan_rvv10_gap_without_spin_orbit_coupling_eV": 2.23, "spin_orbit_coupling_included": true, "bare_ionisation_energy_eV": 6.21, "bare_electron_affinity_eV": 2.74}, "fit": "1 cell of CeO₂(110) on 1 of BaTiO₃(010), with [1-10] along [100], in 22.6 Å² and 65 atoms; the film is strained by +4.8% and +3.6% in the plane and −3.4% along its normal", "values": {"valence_offset_eV": 0.12, "conduction_offset_eV": 0.08, "work_of_separation_J_per_m2": 1.36, "shortest_distance_across_A": 2.26, "interface_dipole_eV": -0.66, "alignment": "between types I and II, as the two conduction edges are nearly level"}, "standard_errors": {}, "definitions": {"valence_offset_eV": "The film's valence edge less the substrate's.", "conduction_offset_eV": "The film's conduction edge less the substrate's.", "work_of_separation_J_per_m2": "The energy to part the interface into two relaxed slabs, with the film still strained.", "shortest_distance_across_A": "The shortest distance between an atom of the substrate and one of the film.", "interface_dipole_eV": "How far joining raises the film's levels against the substrate's, from where a common vacuum level puts them."}, "search": ["the learned potential PET-MAD, with D3's dispersion, relaxed 32 placings, and has a work of separation of 1.54 J/m² for this one", "BaTiO₃ ends, before relaxing and in one cell of its face, in O, BaTiO at 1.4 Å, O₂ at 2.8 Å (the cut goes through a plane of O₂, and leaves it partly filled, with O)", "CeO₂ ends, before relaxing and in one cell of its face, in CeO₂, CeO₂ at 1.9 Å"], "other_endings": [], "bonding": "shortest distance across 2.26 Å (Ce–O, the film's atom first); contacts within 1.17 times their covalent radii and 0.7 Å of both atoms' shortest: Ce–O 4.4 per nm² at 2.26 Å, O–Ba 8.9 per nm² at 2.74–2.86 Å", "structure": {"cell_A": [[3.972, 0.0, 0.0], [0.0, 5.683, 0.0], [0.0, 0.0, 51.2]], "symbols": "O Ba Ti O O O Ba Ti O O O Ba Ti O O O Ba Ti O O O Ba Ti O O O Ba Ti O O O Ba Ti O O Ce O O Ce O O Ce O O Ce O O Ce O O Ce O O Ce O O Ce O O Ce O O Ce O O", "substrate_atoms": 35, "positions_from_the_learned_potential_A": [[1.98, 1.42, 6.65], [0.0, 0.01, 7.71], [2.0, 2.63, 7.89], [3.97, 3.01, 7.8], [1.99, 1.51, 9.31], [1.98, 4.43, 9.19], [0.0, 2.85, 10.69], [1.99, 5.6, 10.64], [3.97, 0.06, 10.64], [1.99, 4.35, 12.05], [1.99, 1.51, 12.1], [0.0, 0.01, 13.49], [1.99, 2.78, 13.49], [0.0, 2.92, 13.49], [1.99, 1.51, 14.89], [1.99, 4.35, 14.93], [0.0, 2.85, 16.33], [1.99, 5.62, 16.33], [0.0, 0.08, 16.33], [1.99, 4.35, 17.72], [1.99, 1.51, 17.77], [0.0, 0.01, 19.16], [1.99, 2.78, 19.16], [0.0, 2.92, 19.16], [1.99, 1.52, 20.52], [2.0, 4.34, 20.67], [3.94, 2.87, 21.91], [1.89, 5.62, 22.08], [0.06, 0.07, 21.99], [2.04, 4.48, 23.57], [2.0, 1.56, 23.29], [0.03, 0.04, 25.68], [1.9, 2.78, 24.56], [0.07, 3.03, 24.73], [2.04, 1.72, 26.08], [0.05, 5.43, 44.42], [2.03, 4.11, 44.55], [2.02, 1.04, 44.55], [2.03, 2.59, 42.92], [0.04, 1.17, 42.77], [0.04, 4.03, 42.77], [0.04, 5.44, 40.87], [2.03, 4.02, 40.92], [2.03, 1.17, 40.92], [2.03, 2.6, 39.09], [0.04, 1.18, 39.09], [0.04, 4.02, 39.09], [0.04, 5.45, 37.24], [2.03, 4.02, 37.24], [2.03, 1.18, 37.24], [2.03, 2.6, 35.39], [0.04, 1.18, 35.39], [0.04, 4.02, 35.39], [0.04, 5.45, 33.54], [2.03, 4.02, 33.54], [2.03, 1.18, 33.54], [2.02, 2.6, 31.74], [0.04, 1.18, 31.7], [0.04, 4.01, 31.69], [0.04, 5.45, 29.76], [2.02, 4.03, 29.84], [2.04, 1.17, 29.87], [2.06, 2.59, 28.16], [0.05, 1.25, 28.09], [0.02, 4.02, 27.9]], "relaxed_positions_A": [[1.98, 1.42, 6.65], [0.0, 0.01, 7.71], [2.0, 2.63, 7.89], [3.97, 3.01, 7.8], [1.99, 1.51, 9.31], [1.98, 4.43, 9.19], [0.0, 2.85, 10.69], [1.99, 5.6, 10.64], [3.97, 0.06, 10.64], [1.99, 4.35, 12.05], [1.99, 1.51, 12.1], [0.0, 0.01, 13.49], [1.99, 2.78, 13.49], [0.0, 2.92, 13.49], [1.99, 1.51, 14.89], [1.99, 4.35, 14.93], [0.0, 2.85, 16.33], [1.99, 5.62, 16.33], [0.0, 0.08, 16.33], [1.99, 4.35, 17.72], [1.99, 1.51, 17.77], [0.0, 0.01, 19.16], [1.99, 2.78, 19.16], [0.0, 2.92, 19.16], [1.99, 1.52, 20.53], [2.0, 4.35, 20.66], [3.95, 2.88, 21.92], [1.89, 5.64, 22.06], [0.06, 0.08, 21.99], [2.04, 4.51, 23.57], [2.0, 1.58, 23.28], [0.02, 0.08, 25.62], [1.91, 2.8, 24.56], [0.06, 3.03, 24.72], [2.04, 1.73, 26.07], [0.06, 5.39, 44.46], [2.04, 4.07, 44.59], [2.03, 1.0, 44.59], [2.04, 2.55, 42.96], [0.05, 1.13, 42.81], [0.05, 3.98, 42.81], [0.05, 5.4, 40.9], [2.04, 3.98, 40.96], [2.03, 1.13, 40.96], [2.04, 2.56, 39.13], [0.05, 1.14, 39.13], [0.05, 3.98, 39.13], [0.05, 5.4, 37.27], [2.04, 3.98, 37.27], [2.04, 1.14, 37.27], [2.04, 2.56, 35.42], [0.05, 1.14, 35.42], [0.05, 3.98, 35.42], [0.05, 5.4, 33.57], [2.04, 3.98, 33.57], [2.04, 1.14, 33.57], [2.04, 2.56, 31.76], [0.05, 1.15, 31.73], [0.05, 3.98, 31.72], [0.05, 5.41, 29.78], [2.04, 3.98, 29.86], [2.04, 1.12, 29.89], [2.05, 2.55, 28.17], [0.05, 1.25, 28.11], [0.04, 4.03, 27.9]], "largest_force_eV_per_A": 0.022}, "notes_on_the_results": {"warnings": ["BaTiO₃'s bare levels, and so the dipole, are those of its partly filled plane, and may be far from a real surface's. So may the line-up, where the crystals hardly bond."]}, "run_times": ["structure search with the learned potential PET-MAD and D3 (65 atoms): 186 s on 16 vCPUs (AMD EPYC).", "r²SCAN+rVV10 potentials and edges of a bulk crystal in our DFT code (5 atoms): 17 s on 16 vCPUs (Intel Xeon).", "HSE06 band edges of a bulk crystal in our DFT code (5 atoms): 19 s on 16 vCPUs (Intel Xeon).", "r²SCAN+rVV10 potentials and edges of a bulk crystal in our DFT code (3 atoms): 14 s on 16 vCPUs (AMD EPYC).", "HSE06 band edges of a bulk crystal in our DFT code (3 atoms): 74 s on 16 vCPUs (AMD EPYC).", "r²SCAN+rVV10 relaxation of a slab in our DFT code, 2 runs (30 to 65 atoms): 402 to 1,015 s each on 16 vCPUs (AMD EPYC, Intel Xeon).", "r²SCAN+rVV10 single point of a slab in our DFT code, 2 runs (30 to 65 atoms): 123 to 337 s each on 16 vCPUs (AMD EPYC, Intel Xeon).", "r²SCAN+rVV10 relaxation of a slab in our DFT code (35 atoms): 45 s on 16 vCPUs (Intel Xeon).", "r²SCAN+rVV10 single point of a slab in our DFT code (35 atoms): 37 s on 16 vCPUs (Intel Xeon)."]}